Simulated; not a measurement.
{"property": "local vibrational modes of a defect", "host": "anatase TiO₂", "formula": "TiO2", "defect": "F on a site of O paired with N on a site of O", "symbol": "F_O–N_O", "charge": "0", "space_group_of_the_host": "I4_1/amd", "series": ["Local modes of N on a site of O paired with another defect, in anatase TiO₂", "Local modes of F_O–N_O in anatase TiO₂, by charge", "Local modes of F_O–N_O(0) across hosts"], "method": "Every value is calculated by DFT, and not measured, in the plane-wave PAW program VASP 6.6.1, and is in the meta-GGA r²SCAN unless it's under another method's name. The cell has 72 sites, on the lattice of r²SCAN in our DFT code, with one mean-value k-point, a cutoff of 500 eV and the PAW files F_GW_new, N_GW_new, O_GW_new and Ti_sv_GW. Each run began with a rough one in PBEsol. The form and spin that it starts from were the lowest at this charge in HSE06, in a search of many sites, shapes and spins in our DFT code, on an earlier build, in which this charge is stable for some Fermi levels. That leaves out states whose carrier spreads into the host's bands. Such a search misses a lower form in about 4% of cases. r²SCAN relaxed that start, and moved each light atom (N#1 and F#2) by ±0.02 Å along three axes. The other force constants began as the perfect supercell's in r²SCAN, with guessed springs for new bonds. Those that a local mode needs were then calculated, by further moves along it, until at least 95% of it lay along calculated moves. That analysis is by our own code. To compare methods, the screened hybrid HSE06 and the GGAs PBEsol and RPBE were each set to relax the defect in that cell, and to move one light atom there along its stiffest axis. All keep that one lattice. Each method's own would change its values. There is no dispersion term, spin–orbit coupling, temperature or zero-point expansion of the lattice.", "lab_check": "For modes of heavier atoms, r²SCAN passed a check against 45 measured lines in semiconductors, with none in an oxide. It found no mode for one. Its harmonic values of the rest were 2.0% off on average and 9% at worst, and its changes between defects in one host were 8% off, with the right sign in 269 of the 270 that were over 3%. HSE06 was about 2% off, and PBEsol and RPBE 3 to 4% too low. Over both H and heavier atoms, 45 isotope shifts were 4.6% off. Most of the measured lines were read in abstracts, reviews and tables, and no mode in a gap of the host's bands was among them.", "known_error": "In 95 defects in oxides, nitrides and other crystals with wide gaps, a cell of about twice this size changed local modes by 0.5% on average and 2.6% at most, but for one that relaxed otherwise. A 2×2×2 k-mesh changed those of about 120 defects by 0.2% on average and 3% at most. Harder PAW files at 950 eV changed 115 defects' modes by 0.5% on average and 7% at most. Moving every atom changed three defects' by at most 0.2%. A mode near a band's edge can count as local in one cell and not in another, and one can be missed if it's weakly localised, above all in a gap, or if it lies mostly on a displaced neighbour. Under 1,000 cm⁻¹ HSE06's values, which come from its forces, are now and then rough. ", "definitions": "A local mode here lies outside the perfect crystal's phonon bands (over 1% above their top, or in a gap and 2.5% clear of them), and has at least 30% of its kinetic energy on the light atoms and their neighbours. The defect's other atoms may have modes of their own, which are given apart, and only where they were calculated and lie over 2% above the bands. The point group is that of the atoms within about 3 Å of the defect, to 0.05 Å. Modes that it makes degenerate are given as one, at their mean, since the cell's shape and its k-points can split them, and can lower the point group too. Wavenumbers are harmonic unless they're called anharmonic, and are for each element's commonest isotope. Whether a mode shows in infrared absorption or Raman scattering isn't calculated. A light atom's force constants and own wavenumbers are with every other atom held, along its three principal axes, and aren't lines of a spectrum. Its quartiles are those of the wavenumbers among which its kinetic energy along that axis is shared once all atoms move. Inside the host's bands these are rough, since they rest mostly on the perfect crystal's force constants, and are no sharp lines. A small v is a vacancy.", "structure_in_r²SCAN": {"shape": "One N lies on a 3-fold site of O, with 3 Ti at 1.90 to 1.91 Å. One F lies on a 3-fold site of O, with 3 Ti at 2.04 to 2.23 Å, 1 O at 2.46 Å and 1 N at 2.52 Å. Those two atoms are 2.52 Å apart.", "point_group": "Cs", "atoms_Å": {"N#1": "0.000 0.000 0.000", "F#2": "1.887 -0.013 -1.676", "Ti#3": "-0.180 -0.001 -1.891", "Ti#4": "1.818 -0.003 0.552", "Ti#5": "-1.851 -0.015 0.464", "Ti#6": "3.904 -0.018 -1.965", "O#7": "3.731 -0.010 -0.043"}, "largest_force_left_eV/Å": 0.007}, "electrons_in_r²SCAN": {"net_spin_μB": 0, "least_gap_within_one_spin_at_the_k_point_eV": 2.56, "energies_of_other_net_spins_above_it_unrelaxed_eV": {"2 μB": 2.58}}, "top_of_the_host's_phonon_bands_in_r²SCAN": "886 cm⁻¹, from the force constants of a perfect cell of 162 sites. Those lack the long-range field of the longest longitudinal optical waves, which may lie higher, or in a gap. Without that field a gap among the optical bands can also close, and a mode in it then isn't listed.", "local_modes": "In r²SCAN none was found about N#1 and F#2, whose motion is shared among the host's own modes, or only weakly localised.", "light_atoms_in_r²SCAN": [{"atom": "N#1", "neighbours_Å": {"Ti#3": 1.9, "Ti#4": 1.9, "Ti#5": 1.908}, "principal_axes": [{"axis": "-0.96 0.00 -0.27", "force_constant_eV/Å²": 29.4, "own_wavenumber_cm⁻¹": 756, "quartiles_cm⁻¹": [600, 880, 880]}, {"axis": "-0.27 0.00 0.96", "force_constant_eV/Å²": 18.7, "own_wavenumber_cm⁻¹": 603, "quartiles_cm⁻¹": [510, 580, 730]}, {"axis": "0.00 -1.00 0.00", "force_constant_eV/Å²": 6.49, "own_wavenumber_cm⁻¹": 355, "quartiles_cm⁻¹": [300, 360, 390]}]}, {"atom": "F#2", "neighbours_Å": {"Ti#6": 2.037, "Ti#3": 2.078, "Ti#4": 2.229, "O#7": 2.463, "N#1": 2.524}, "principal_axes": [{"axis": "-1.00 0.00 0.06", "force_constant_eV/Å²": 15.5, "own_wavenumber_cm⁻¹": 470, "quartiles_cm⁻¹": [390, 430, 530]}, {"axis": "0.06 0.01 1.00", "force_constant_eV/Å²": 5.05, "own_wavenumber_cm⁻¹": 269, "quartiles_cm⁻¹": [210, 230, 290]}, {"axis": "0.00 -1.00 0.02", "force_constant_eV/Å²": 2.65, "own_wavenumber_cm⁻¹": 195, "quartiles_cm⁻¹": [110, 170, 230]}]}], "own_wavenumber_of_N#1_along_its_stiffest_axis": {"by_method_cm⁻¹": {"r²SCAN": 756, "HSE06": 755, "PBEsol": 739, "RPBE": 750}, "methods'_range_as_%_of_their_mean": 2.3}, "bonds_by_method_Å": {"mean from N#1 to Ti#3, Ti#4 and Ti#5": {"r²SCAN": 1.903, "HSE06": 1.898, "PBEsol": 1.903, "RPBE": 1.902}, "mean from F#2 to Ti#6 and Ti#3": {"r²SCAN": 2.058, "HSE06": 2.066, "PBEsol": 2.062, "RPBE": 2.055}}, "host_crystal": {"primitive_cell_Å": ["-3.7775 0.0000 0.0000", "0.0000 -3.7775 0.0000", "1.8888 1.8888 4.7904"], "supercell_matrices": {"72 sites": [[-1, -1, -2], [-2, 2, 0], [3, 1, 1]]}}, "run_times": ["r²SCAN relaxation, force constants and local modes, in VASP, in the small cell (72 atoms): 3,666 s on 16 vCPUs (Intel Xeon).", "HSE06 relaxation and displacements, in VASP, in the small cell (72 atoms): 5,664 s on 32 vCPUs (AMD EPYC).", "PBEsol relaxation and displacements, in VASP, in the small cell (72 atoms): 428 s on 16 vCPUs (AMD EPYC).", "RPBE relaxation and displacements, in VASP, in the small cell (72 atoms): 494 s on 16 vCPUs (AMD EPYC).", "r²SCAN single point at another spin, in VASP, in the small cell (72 atoms): 419 s on 16 vCPUs (Intel Xeon)."]}